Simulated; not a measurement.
{"reaction": "MoCl4 + SiH2Cl2 → Mo(SiHCl2)Cl3 + HCl", "what": "Silylation in the gas: the SiHCl2 of SiH2Cl2 takes the place of Cl on Mo, and that leaves with its H.", "about": "One reaction of two uncharged molecules in the gas. The first is a precursor for atomic layer or chemical vapour deposition, a fragment of one or the product of its earlier exchanges, and the other a co-reactant, etchant, by-product or radical that it may meet. Such reactions run where doses overlap, and are only analogues of those on a surface. The reaction was listed by rule, so the same pair may react faster in another way, and its molecules may never have been made. Each is taken as a monomer, though some, such as BH3 and many of Al's, dimerise. Formulas show which atoms are joined, and no multiple bonds.", "method": {"program": "PySCF 2.15.1, in Gaussian basis sets with density fitting. Elements beyond Kr have scalar-relativistic core potentials, and lighter ones no relativity.", "search": "The learned potential OrbMol-v2 searched each molecule's shapes, conformers and spins. It sought the path from random guesses with the bonds half made, and by drawing the free molecules together, and followed each saddle down on both sides. Isomers of one complex are taken to interconvert freely.", "structures": "The lowest few forms of each molecule and the lowest path's saddles were relaxed in ωB97X-D3(BJ), in def2-TZVP with def2-SVP on C and H. So were that path's intermediates, and the reactants' complex and the deepest one where the potential binds them by over 34 kJ/mol, in one whole spin. That functional also gave the harmonic vibrations (by finite differences), the dipoles, the Mayer bond orders and the Hirshfeld charges, whose free atoms are spherical, spin-restricted Hartree–Fock ones. A structure that is marked as repeated is ωB97X-V's instead, as are its vibrations.", "energies": "Single points on those structures in def2-TZVPD, with no counterpoise correction. ωB97M-V is the main method, and each molecule has the spin that is lowest in it. Open shells are unrestricted, and so is a singlet saddle, pair's complex or molecule with a partly filled d shell, where ωB97X-D3(BJ) finds that lower. Those states were tested for stability only in that functional, from which the others start. The d⁰ molecules of Cr, Ru and Os were tested too, unless a doubt says otherwise, but are taken as open shells only where all four functionals prefer that by 8 kJ/mol or more, since exact exchange favours it. Other singlet molecules are restricted and untested. r²SCAN has no exact exchange, and usually puts barriers too low. Spin–orbit coupling is left out, but for the levels of free O, OH and halogen atoms, which are from separate first-order PBE0 runs in our DFT code.", "CCSD(T)": "On restricted Hartree–Fock orbitals with a frozen core, in def2-TZVPP, plus MP2's change on going to def2-QZVPP. It isn't extrapolated to a complete basis. Transition metals' outer s and p shells, and the d shells of Ga to Br and In to I, are correlated in these valence bases with no counterpoise correction, which overbinds their saddles and complexes (by up to 26 kJ/mol, or 39%, in a few tests in MP2).", "thermal_terms": "Ideal gases at 1 bar, of rigid rotors with unscaled harmonic vibrations, each in one conformer. The entropy of modes under about 100 cm⁻¹ is damped by Grimme's formula. All the methods share these terms.", "rates": "Transition-state theory from the free reactants over each saddle, with Eckart's tunnelling. That is in series with their meeting, as hard spheres 5 Å across, and with the products' parting, by detailed balance with such a meeting (or for a single product, with its falling apart at kT/h). They're forward rates, in the limit of high pressure, with any complex in a steady state. An error of 10 kJ/mol changes one eightfold at 300 °C. The shared entropies' error can be tenfold too, and isn't in the spread."}, "known_errors": ["Against measurements on small molecules, ωB97M-V missed three of our five marks. Its reaction enthalpies are off by 7 kJ/mol on average (8%) in 27 cases with no transition metal, which passed, and by 20 (24%) in 14 with one, which missed. Its 16 rates of abstraction are off threefold on average, which passed. Its 12 other rates are off twentyfold, and their changes between like cases by 106%, which missed. The worst are its only two of transition metals: Ti(NMe2)4 with NH3 is ten million times too slow, for no known reason, and Fe(CO)4 with H2, which changes spin, 20,000 times too fast. Its 20 activation energies are off by 7 kJ/mol (42%), which missed. In that order CCSD(T), which lacks that Ti case, is off by 6%, 16%, elevenfold, eightfold and 21%. Four more cases have no calculated rate. Nearly all the rates are of silanes and germanes, and none is of Mo, W, Ru, Rh or Ir, nor of an exchange between centres, a silylation, an addition to an oxo or a transfer of O.", "In 47 random cases with a rate, most of them small, a separate search from other random starts gave one over ten times higher in 1 (2%), by 300,000 times, and over ten times lower in 2.", "DFT refines only the potential's lowest saddle for a stage, unless that fails. "], "molecules": {"MoCl4": {"spin": "triplet", "other_spins_over_it_kJ_mol": {"singlet, as one determinant that mixes spins (⟨S²⟩ is 1.00 in ωB97M-V), so the pure spin's gap can be twice this": {"ωB97M-V": 33.9, "PW6B95-D3(BJ)": 32.3, "PBE0-D3(BJ)": 35.2, "r²SCAN-D4": 42.2}}, "reacting_bonds": ["Mo–Cl 2.22 Å, order 1.12"], "charges_e": ["Mo +0.61"], "dipole_D": 0.01, "symmetry_number": 12}, "SiH2Cl2": {"spin": "singlet", "reacting_bonds": ["H–Si 1.47 Å, order 0.94"], "dipole_D": 1.23, "symmetry_number": 2}, "Mo(SiHCl2)Cl3": {"spin": "triplet", "other_spins_over_it_kJ_mol": {"singlet, as one determinant that mixes spins (⟨S²⟩ is 1.00 in ωB97M-V), so the pure spin's gap can be twice this": {"ωB97M-V": 37.7, "PW6B95-D3(BJ)": 32.6, "PBE0-D3(BJ)": 34.9, "r²SCAN-D4": 37.2}}, "reacting_bonds": ["Mo–Si 2.44 Å, order 1.02"], "charges_e": ["Mo +0.49"], "dipole_D": 1.67, "symmetry_number": 1}, "HCl": {"spin": "singlet", "reacting_bonds": ["H–Cl 1.28 Å, order 0.99"], "dipole_D": 1.26, "symmetry_number": 1}}, "reaction_enthalpy_at_298_K_kJ_mol": {"ωB97M-V": 69.9, "PW6B95-D3(BJ)": 73.8, "PBE0-D3(BJ)": 67.3, "r²SCAN-D4": 80.6, "CCSD(T)": 68.3, "range": "13.3 kJ/mol, 18% of their mean size", "signs": "agree"}, "of_which_zero_point_kJ_mol": -5.1, "reaction_entropy_at_298_K_J_mol_K": -7.2, "ωB97M-V_reaction_free_energy_at_1_bar_kJ_mol": {"100 °C": 73.4, "200 °C": 75.0, "300 °C": 76.7, "400 °C": 78.3}, "paths": [{"whole_spin": "triplet", "tries": 192, "path": "The lowest found. A lower one may exist.", "stages": [{"repeated": "So it was repeated in ωB97X-V, which gave any structure and vibrations here. ", "saddle_between": "the reactants' complex and the products' complex, by descents in DFT", "imaginary_mode_cm-1": "871i", "enthalpy_over_the_free_reactants_at_298_K_kJ_mol": {"ωB97M-V": 147.6, "PW6B95-D3(BJ)": 135.6, "PBE0-D3(BJ)": 121.7, "r²SCAN-D4": 124.8, "CCSD(T)": 140.9, "range": "25.9 kJ/mol, 19% of their mean size", "signs": "agree"}, "of_which_zero_point_kJ_mol": -6.1, "entropy_at_298_K_J_mol_K": -152.8, "parting": ["Mo–Cl 2.51 Å, order 0.69", "H–Si 1.86 Å, order 0.24"], "forming": ["Mo–Si 2.70 Å, order 0.66", "H–Cl 1.62 Å, order 0.36"], "other_bonds_between_the_two": ["Mo–H 1.84 Å, order 0.30"], "charge_on_the_first_reactants_atoms_e": -0.09, "spin_on_them": 1.98, "structure_Å": "Mo 0.00 0.00 0.00; Cl 0.50 2.17 0.15; Cl 1.61 -0.81 1.40; Cl -1.35 0.54 -2.04; Cl -1.85 -0.90 0.87; Cl 1.45 -1.11 -3.78; Si 1.52 -1.36 -1.76; H 0.07 -0.21 -1.83; H 2.91 -1.12 -1.33; Cl 0.85 -3.22 -1.27"}], "lowest_complexes_found": [{"what": "the reactants' complex", "enthalpy_over_the_free_reactants_at_298_K_kJ_mol": {"ωB97M-V": -16.9, "PW6B95-D3(BJ)": -17.1, "PBE0-D3(BJ)": -15.6, "r²SCAN-D4": -10.6, "range": "6.5 kJ/mol, 43% of their mean size", "signs": "agree"}, "entropy_at_298_K_J_mol_K": -149.1, "parting": ["Mo–Cl 2.25 Å, order 1.02", "H–Si 1.47 Å, order 0.95"], "forming": ["Mo–Si 3.74 Å, order 0.00", "H–Cl 3.11 Å, order 0.00"], "other_bonds_between_the_two": ["Mo–Cl 2.71 Å, order 0.34"], "charge_on_the_first_reactants_atoms_e": -0.12, "spin_on_them": 1.97}]}], "rates": {"°C": [100, 200, 300, 400], "log10_rate_constant_cm3_per_molecule_and_s": {"ωB97M-V": [-34.9, -30.5, -27.6, -25.5], "PW6B95-D3(BJ)": [-33.2, -29.2, -26.5, -24.6], "PBE0-D3(BJ)": [-31.3, -27.7, -25.2, -23.5], "r²SCAN-D4": [-31.7, -28.0, -25.5, -23.7], "CCSD(T)": [-34.0, -29.8, -27.0, -25.0], "range": [3.6, 2.8, 2.4, 2.0]}, "ωB97M-V_log10_chance_per_collision": [-25.3, -21.0, -18.1, -16.1], "ωB97M-V_limited_at_300_°C_by": "a saddle", "ωB97M-V_tunnelling_factor_at_the_highest_saddle": [1.7, 1.4, 1.2, 1.2]}, "run_times": ["search over shapes, conformers and spins, with the learned potential OrbMol-v2, 4 runs (2 to 8 atoms): 10 to 35 s each on 4 vCPUs (AMD EPYC, Intel Xeon).", "ωB97X-D3(BJ) relaxations and vibrations, and single points in four functionals, in PySCF, 2 runs (5 to 8 atoms): 1,090 to 6,923 s each on 16 vCPUs (AMD EPYC).", "ωB97X-D3(BJ) relaxations and vibrations, and single points in four functionals, in PySCF, 2 runs (2 to 5 atoms): 8 to 66 s each on 4 vCPUs (AMD EPYC).", "search for a reaction's path, with the learned potential OrbMol-v2, 2 runs (10 atoms): 184 to 314 s each on 16 vCPUs (AMD EPYC).", "ωB97X-D3(BJ) saddle search and vibrations, and single points in four functionals, in PySCF (10 atoms): 5,299 s on 16 vCPUs (AMD EPYC).", "ωB97X-V saddle search and vibrations, and single points in four functionals, in PySCF (10 atoms): 4,027 s on 32 vCPUs (AMD EPYC).", "ωB97X-D3(BJ) relaxation of a complex, its vibrations, and single points in four functionals, in PySCF (10 atoms): 1,746 s on 16 vCPUs (Intel Xeon).", "CCSD(T) in a triple-zeta basis, and MP2 in that and a quadruple-zeta one, in PySCF, 2 runs (8 to 10 atoms): 8,252 to 12,800 s each on 32 vCPUs (AMD EPYC).", "CCSD(T) in a triple-zeta basis, and MP2 in that and a quadruple-zeta one, in PySCF (5 atoms): 1,144 s on 16 vCPUs (Intel Xeon).", "CCSD(T) in a triple-zeta basis, and MP2 in that and a quadruple-zeta one, in PySCF, 2 runs (2 to 5 atoms): 4 to 63 s each on 4 vCPUs (AMD EPYC)."]}